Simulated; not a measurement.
{"series": "added S (3/4 for each (1×1) cell), on bare (100) faces of the class: metallic nitride", "what_changes": "the material, and with it the slab's cell and thickness", "about": "These values are gathered from the members' own records, and the series may have further members that aren't given here. A pair of members is compared in the methods that have both. The methods disagree on it if two put it in opposite orders, each by more than any stated margin, and it's otherwise too close to tell if one is within that margin. Signs are counted likewise. A percentage is null where the mean size is within the margin. Agreement between methods doesn't show that they're right.", "quantities": [{"quantity": "the mean energy of 1/2 S₂(g) → S(surface), in eV", "methods_and_checks": ["r²SCAN+rVV10, on the lowest structures that a search on learned potentials and DFT's relaxations found. A mean or a change counts from the starting surface. RPBE and rev-vdW-DF2 are single points on the r²SCAN+rVV10 structures and lattice, and of those only rev-vdW-DF2 has dispersion. The cell keeps the untreated lattice, so a modified layer can be strained. Energies have no zero-point, thermal or spin–orbit terms, and none is a barrier. These values haven't been checked against measurements."], "members": [{"member": "bare HfN(100), at 7.4 per nm²", "note": "Back bonds broken in the cell: 12. Added atoms that lie beneath a neighbour: 0. Atoms other than H, N, O, S and halogens that lie over 1.2 Å from the starting places that they best match: 4 Hf (up to 2.2 Å). Its own record lists a doubt.", "r²SCAN+rVV10": -3.1, "RPBE": -2.41, "rev-vdW-DF2": -2.68}, {"member": "bare NbN(100), at 7.7 per nm²", "note": "Back bonds broken in the cell: 14. Added atoms that lie beneath a neighbour: 0. Atoms other than H, N, O, S and halogens that lie over 1.2 Å from the starting places that they best match: 4 Nb (up to 2.0 Å). New bonds among the surface's own atoms: 4 Nb–N. Its own record lists a doubt.", "r²SCAN+rVV10": -2.13, "RPBE": -1.5, "rev-vdW-DF2": -1.89}, {"member": "bare TiN(100), at 8.4 per nm²", "note": "Back bonds broken in the cell: 12. Added atoms that lie beneath a neighbour: 0. Atoms other than H, N, O, S and halogens that lie over 1.2 Å from the starting places that they best match: 4 Ti (up to 2.1 Å). Its own record lists a doubt.", "r²SCAN+rVV10": -1.41, "RPBE": -0.81, "rev-vdW-DF2": -1.15}, {"member": "bare ZrN(100), at 7.2 per nm²", "note": "Back bonds broken in the cell: 12. Added atoms that lie beneath a neighbour: 0. Atoms other than H, N, O, S and halogens that lie over 1.2 Å from the starting places that they best match: 4 Zr (up to 2.2 Å). Its own record lists a doubt.", "r²SCAN+rVV10": -2.61, "RPBE": -1.92, "rev-vdW-DF2": -2.23}], "agreement": {"margin": 0.03, "all methods": {"on_each_member's_sign": {"agree": 4, "disagree": 0}, "on_each_pair's_order": {"agree": 6, "disagree": 0}}, "RPBE against r²SCAN+rVV10": {"on_each_member's_sign": {"agree": 4, "disagree": 0}, "on_each_pair's_order": {"agree": 6, "disagree": 0}, "mean_difference": 0.652, "mean_absolute_difference_as_percent_of_the_mean_size": 28.2, "mean_absolute_difference_in_changes_between_members_as_percent_of_their_mean_size": 5.9}, "rev-vdW-DF2 against r²SCAN+rVV10": {"on_each_member's_sign": {"agree": 4, "disagree": 0}, "on_each_pair's_order": {"agree": 6, "disagree": 0}, "mean_difference": 0.325, "mean_absolute_difference_as_percent_of_the_mean_size": 14.1, "mean_absolute_difference_in_changes_between_members_as_percent_of_their_mean_size": 11.9}}}, {"quantity": "the change of the work function, in eV", "methods_and_checks": ["r²SCAN+rVV10, on the lowest structures that a search on learned potentials and DFT's relaxations found. A mean or a change counts from the starting surface. RPBE and rev-vdW-DF2 are single points on the r²SCAN+rVV10 structures and lattice, and of those only rev-vdW-DF2 has dispersion. The cell keeps the untreated lattice, so a modified layer can be strained. Energies have no zero-point, thermal or spin–orbit terms, and none is a barrier. These values haven't been checked against measurements. A rebuilt layer's shift of levels depends on the structure that its search ended in, which all the methods share. In 76 such layers a second search moved it by a mean 22% (0.24 eV) in r²SCAN+rVV10, and by up to 2 eV, with a change of sign. It moved 78 plain overlayers' shifts by a mean 4%, and seven of those by 0.05 to 0.5 eV."], "members": [{"member": "bare HfN(100), at 7.4 per nm²", "note": "Its own record lists a doubt.", "r²SCAN+rVV10": 2.67, "RPBE": 2.74, "rev-vdW-DF2": 2.43}, {"member": "bare NbN(100), at 7.7 per nm²", "note": "Its own record lists a doubt.", "r²SCAN+rVV10": 2.31, "RPBE": 2.26, "rev-vdW-DF2": 1.99}, {"member": "bare TiN(100), at 8.4 per nm²", "note": "Its own record lists a doubt.", "r²SCAN+rVV10": 2.75, "RPBE": 2.72, "rev-vdW-DF2": 2.45}, {"member": "bare ZrN(100), at 7.2 per nm²", "note": "Its own record lists a doubt.", "r²SCAN+rVV10": 3.04, "RPBE": 3.03, "rev-vdW-DF2": 2.73}], "agreement": {"margin": 0.03, "all methods": {"on_each_member's_sign": {"agree": 4, "disagree": 0}, "on_each_pair's_order": {"agree": 5, "disagree": 0, "too_close_to_tell": 1}}, "RPBE against r²SCAN+rVV10": {"on_each_member's_sign": {"agree": 4, "disagree": 0}, "on_each_pair's_order": {"agree": 5, "disagree": 0, "too_close_to_tell": 1}, "mean_difference": -0.005, "mean_absolute_difference_as_percent_of_the_mean_size": 1.5, "mean_absolute_difference_in_changes_between_members_as_percent_of_their_mean_size": 16.7}, "rev-vdW-DF2 against r²SCAN+rVV10": {"on_each_member's_sign": {"agree": 4, "disagree": 0}, "on_each_pair's_order": {"agree": 5, "disagree": 0, "too_close_to_tell": 1}, "mean_difference": -0.292, "mean_absolute_difference_as_percent_of_the_mean_size": 10.9, "mean_absolute_difference_in_changes_between_members_as_percent_of_their_mean_size": 11.0}}}]}